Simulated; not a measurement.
{"formula": "Li4VN3", "space_group": "Ibca", "property": "effective masses", "method": {"name": "r²SCAN without spin–orbit coupling or phonons, as the bare bands' conductivity masses, averaged over each edge's carriers at 300 K", "program": "The DFT code and BoltzTraP2 26.3.1", "known_error": "In our tests against HSE06 with spin–orbit coupling, r²SCAN's mean masses were 8% off for the electrons of 12 semiconductors and 13% off for the holes of nine, which were mostly too light."}, "notes": ["A carrier's mass is the harmonic mean over directions.", "The distance to the next band is the least at one k-point, among the states within 0.1 eV of the edge.", "Coordinates of k are in the reciprocal axes of the conventional cell.", "The remaining notes are on the crystal's structure and ground state.", "The gap in r²SCAN is typically 20 to 30% too narrow, by our tests."], "structure": {"cell": {"a": 4.781, "b": 9.319, "c": 13.487}, "sites": [["Li", "8c", 0.1109, 0, 0.25], ["Li", "8e", 0, 0.25, 0.2244], ["Li", "16f", 0.0384, 0.035, 0.0811], ["V", "8e", 0, 0.25, 0.419], ["N", "8d", 0.25, 0.356, 0], ["N", "16f", 0.1644, 0.1264, 0.8394]], "relaxed_in": "r²SCAN", "starting_structure": "a guess, made by putting other elements into another crystal's structure, and relaxing or resizing it with learned potentials"}, "values": {"electron_mass_mₑ": 1.6, "electron_masses_by_direction_mₑ": {"along a": 0.77, "along c": 2.9, "along b": 3.4}, "electron_density_of_states_mass_mₑ": 1.8, "effective_density_of_conduction_states_at_300_K_per_cm3": 6e+19, "conduction_bottom_at": "Γ", "distance_to_the_next_conduction_band_eV": 0.12, "hole_mass_mₑ": 2.8, "hole_masses_by_direction_mₑ": {"along b": 2.4, "along c": 3.0, "along a": 3.1}, "hole_density_of_states_mass_mₑ": 4.2, "effective_density_of_valence_states_at_300_K_per_cm3": 2.2e+20, "valence_top_at": "near k = (0.36, 0.01, 0)", "distance_to_the_next_valence_band_eV": 0.02}, "ground_state": {"method": "r²SCAN", "program": "dft", "energy_above_hull_meV_per_atom": 0, "magnetic_order": "none"}, "run_times": {"this_property": ["r²SCAN single point with band energies, 5 runs (32 atoms, 45 k-points): from 5 s (bands at 40 k-points) to 39 s (bands at 320 k-points) on 16 vCPUs, summing to 76 s.", "r²SCAN single point with band energies (32 atoms, 45 k-points, bands at 1 k-point): 8 s on 4 vCPUs (AMD EPYC).", "BoltzTraP2, band interpolation and Boltzmann transport (32 atoms, 8 bands, 507 irreducible k-points): 7 s on 4 vCPUs (AMD EPYC).", "Together these used 21 vCPU-minutes."]}}